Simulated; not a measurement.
{"formula": "La2SiC", "space_group": "P1", "property": "plasma frequency and Fermi velocity", "method": {"name": "r²SCAN", "program": "The DFT code and BoltzTraP2 26.3.1", "known_error": "In our tests on 28 metals, its plasma frequencies missed the measured ones by 13% in the median and were mostly too high, most of all in the magnets Fe and FeSn, at 1.7 and 2.6 times the measured."}, "notes": ["BoltzTraP2 interpolated the bands from 1004 irreducible k-points. The sums over the Fermi surface are at 300 K, without spin–orbit coupling. The plasma frequency is Drude's, unscreened. All electrons are taken to have one mean free path λ, which isn't calculated. Correlations that make electrons heavier are left out."], "caution": "The crystal's structure or ground state is in some doubt; see the notes after the results.", "values": {"plasma_frequency_eV": 1.01, "rms_fermi_velocity_1e5_m_per_s": 1.39, "resistivity_times_mean_free_path_1e-16_ohm_m2": 72.3, "lowest_plasma_frequency_eV": 0.91, "highest_plasma_frequency_eV": 1.1, "resistivity_times_mean_free_path_along_best_axis_1e-16_ohm_m2": 61.4, "resistivity_times_mean_free_path_along_worst_axis_1e-16_ohm_m2": 88.1}, "structure": {"cell": {"a": 9.12, "b": 9.127, "c": 9.253, "alpha": 90.47, "beta": 90.35, "gamma": 90.1}, "sites": [["La", "1a", 0, 0, 0], ["La", "1a", 0.013, 0.4146, 0.8871], ["La", "1a", 0.1205, 0.0306, 0.3666], ["La", "1a", 0.1382, 0.3932, 0.4891], ["La", "1a", 0.2554, 0.7615, 0.7617], ["La", "1a", 0.2599, 0.6599, 0.1295], ["La", "1a", 0.3616, 0.2946, 0.13], ["La", "1a", 0.3891, 0.1668, 0.761], ["La", "1a", 0.5054, 0.5321, 0.5095], ["La", "1a", 0.5275, 0.9012, 0.3719], ["La", "1a", 0.6275, 0.5388, 0.8807], ["La", "1a", 0.6329, 0.9074, 1.0034], ["La", "1a", 0.7598, 0.1457, 0.623], ["La", "1a", 0.7759, 0.2711, 0.2554], ["La", "1a", 0.8961, 0.7763, 0.646], ["La", "1a", 0.8964, 0.6625, 0.2308], ["Si", "1a", 0.0781, 0.0884, 0.6959], ["Si", "1a", 0.1937, 0.7149, 0.4393], ["Si", "1a", 0.3232, 0.9733, 0.0674], ["Si", "1a", 0.4518, 0.2129, 0.4375], ["Si", "1a", 0.5709, 0.8414, 0.6918], ["Si", "1a", 0.5749, 0.596, 0.1984], ["Si", "1a", 0.6996, 0.2249, 0.9408], ["Si", "1a", 0.8286, 0.4675, 0.5647], ["C", "1a", 0.0226, 0.7124, 0.9251], ["C", "1a", 0.0523, 0.4094, 0.1774], ["C", "1a", 0.0725, 0.2722, 0.2194], ["C", "1a", 0.3273, 0.4694, 0.7452], ["C", "1a", 0.3188, 0.451, 0.8852], ["C", "1a", 0.8159, 0.9814, 0.3806], ["C", "1a", 0.8338, 0.9591, 0.2407], ["C", "1a", 0.878, 0.6874, 0.936]], "relaxed_in": "r²SCAN", "starting_structure": "a guess, made by putting other elements into another crystal's structure, and relaxing or resizing it with learned potentials"}, "ground_state": {"method": "r²SCAN", "program": "dft", "energy_above_hull_meV_per_atom": 23, "magnetic_order": "none"}, "notes_on_the_results": {"notes": ["The plasma frequency is 1.10 eV at 16° from [1−1−1], 1.01 at 9° from [1−11] and 0.91 at 10° from [110], with a root mean square of 1.01. On their own k-mesh, these sums have 0.49 states per eV and atom at the Fermi level.", "The resistivity times λ is 61.4 × 10⁻¹⁶ Ω m² at 19° from [011], 72.3 at 16° from [1−11] and 88.1 at 16° from [110], with a harmonic mean of 72.3.", "The remaining notes are on the crystal's structure and ground state.", "The crystal's relaxation moved far from the starting structure."]}, "run_times": {"this_property": ["r²SCAN single point with band energies, 8 runs (32 atoms, 54 k-points): from 96 s (bands at 50 k-points) to 6.5 min (bands at 502 k-points) on 16 vCPUs, summing to 33 min.", "BoltzTraP2, band interpolation and Boltzmann transport, 4 runs (32 atoms, 14 bands): from 2 s (50 irreducible k-points) to 5 s (1,004 irreducible k-points) on 4 vCPUs (Intel Xeon), summing to 15 s.", "Together these used 8.9 vCPU-hours."]}}